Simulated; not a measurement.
{"film": "amorphous In–Zn oxide (In:Zn = 1:1)", "defect": "one H in an oxygen vacancy", "series": "Single H atoms in oxygen vacancies in amorphous In–Zn oxide (In:Zn = 1:1), from site to site", "method": "Plane-wave PAW DFT in our DFT code, at the one k-point (¼, ¼, ¼) and at the film's own fixed lattice. r²SCAN found the structures, with the middle of a smooth cutoff at 330 eV in the searches and then at 540 eV. HSE06, DD-PBE0 and HISS are single points at those structures, at 510 eV. DD-PBE0 has 1/ε∞ = 0.248 of exact exchange, by the film's calculated ε∞, and HISS is a double range-separated hybrid. An even number of electrons was relaxed without spin, and then tested for a lower magnetic state in r²SCAN, but in the hybrids only at saddles with a narrow gap. \"HSE06, relaxed\" is no single point, but has each structure converged again in HSE06. At each charge DFT relaxed starting structures about the site, and for a full shell that stayed there a learned potential proposed more. The lowest form at the site was taken, which needn't be the lowest in the cell. Where hops were searched, it then settled, step by step, into any lower minimum that it reaches with its electrons kept, either over less than 0.2 eV or, if that minimum is no hop away, by a way no higher than its lowest hop. Values are for the settled form unless they say otherwise. Only forms with the H on metal were searched, and a hydroxyl beside trapped electrons may lie lower. Further electrons count as the defect's if a metal within 4.2 Å of the H has a good share of them, so their trap may be a new bond beside it. Some starts at −1 moved metals or an O by 1 to 3 Å to make room for one, and how fast such a form arises is unknown. The learned potential followed up only the first round of those starts, and only where that gave a new or lower form. A hop moves an O or H by over 1.5 Å to another site, or changes what an H is bonded to. It keeps any trapped electrons at every minimum and saddle on its way, and in r²SCAN has a barrier back of at least 0.15 eV. Its barrier is r²SCAN's highest saddle over the start, with no zero-point energy or correction for images. Where it has several, those within 0.1 eV of that one were tested too, and some lower ones, as where its prefactor is large. Its rate adds the waiting time over any of them that lengthens the wait by a quarter or more in some method. An untested one may still be the slowest. A rate is along that one way, and counts no time in any minimum but the start. A hop's end may fall further. A single hop may be undone, so these aren't the activation energies of diffusion. Climbing-image nudged elastic bands (NEBs) ran towards the likeliest neighbouring minima. A saddle was sought at each hump, and any that converged was relaxed down both sides, until saddles, or NEBs with no hump, joined the two ends, or a few rounds had run. The lowest hops found are given, with each sort of end in turn. Rates are from harmonic transition-state theory with quantum modes and no thermal expansion, times Skodje and Truhlar's tunnelling factor for a parabolic barrier. A prefactor is one saddle's rate divided by exp(−barrier/kT), so it includes the zero-point energy, which the barrier leaves out. Every method's rate has r²SCAN's prefactor, in which any other mode within 15 cm⁻¹ of zero counts as 15. The modes are the whole cell's, at the lower cutoff. Structures and charges are r²SCAN's. In, Ga and Zn count as bonded to O within 2.65, 2.35 and 2.5 Å, and to H within 2.45, 2.2 and 2.25. A bond to O is broken or made if it passes that by 0.15 Å on both sides. Coordinates are in Å from the O, the vacant site, the H or the middle of two H.", "film's_making": "The film is modelled by 7 cubic, periodic and stoichiometric cells of 162 atoms, with no surface and no hydrogen of their own. A learned potential cooled each from a melt, at 10 K/ps from 1,900 to 700 K, at no pressure. 5 more of this film's cells were dropped for beginning to crystallise. r²SCAN relaxed the cells to zero pressure, though a cube keeps a shear stress of about 1 GPa, and aged them: it put a vacancy (neutral, and +2) or a proton at each O, or a hydride beside each metal atom, relaxed, undid that and relaxed again, and kept any form that was over 0.04 eV lower with no O–O or metal–metal bond. A wider search can still find lower ones. A sputtered or ALD film isn't made so, and its structure may differ.", "known_errors": "At 34 sites r²SCAN's search was repeated with twice the effort and another seed. Of their 50 lowest barriers, 37 stayed within 0.05 eV. The rest moved by a median of 24%, and three several-fold, mostly as the defect began in another form. At the full cutoff and with opposite finite differences, 12 hops' r²SCAN prefactors moved by 0.08 of a decade (root mean square; 20%), but the harmonic approximation itself wasn't tested. Converged again in cells eight times as large, in r²SCAN at the lower cutoff, 61 barriers moved by 0.10 eV (root mean square; 12% of their mean), and most where the defect rearranges the film widely. Nine more had saddles whose filled level lay over r²SCAN's conduction edge or within 0.3 eV of it, and at least four of those ionised. Even with their electrons kept at the defect, the nine fell by 25% on average (17% in HSE06 at those structures), and two by over 75%. At the same structures, 31 r²SCAN barriers differed in VASP by 0.05 eV (root mean square; 6%). Against the RPA at the same structures, 36 barriers of defects with H were on average 12% lower in r²SCAN, and 7 to 8% in HSE06 and DD-PBE0, while HISS's scattered by 12%. For 24 of bare vacancies, the root mean square difference was 5% in HSE06 and DD-PBE0, 10% in r²SCAN and 14% in HISS.", "lab_check": "We found no measured barrier or rate that is known to be this defect's, so these values are unchecked. Models of films' anneals and transistors' drift that were built on like calculations have missed their tests against measurements.", "cell": {"atoms": "In36 Zn36 O90", "side_Å": 12.78, "film's_density_g/cm³": 6.32}, "site": "cell 6, site 82 (In3), an O that was chosen at random, apart from its cell's others", "charges": [{"charge": "+1", "start": {"vacant_O_site_in_the_perfect_film": {"its_metals_(and_how_many_O_each_has)": "In at 2.08 Å (5 O), In at 2.12 Å (6 O), In at 2.15 Å (6 O)", "Bader_charge_e": -1.27, "electron's_potential_energy_over_the_mean_at_O_eV": 0.04}, "hydrogen_is": "H on metal", "hydrogen": [{"nearest_O_Å": 2.717, "its_metals": "In at 1.93 Å (5 O), In at 1.96 Å (5 O)", "Bader_charge_e": -0.46}]}, "search": "70 relaxations at neighbouring places, 20 NEBs and 24 saddles", "ionising": "It can give electrons to the conduction band, as it becomes a hydroxyl. In r²SCAN the lowest such way found has its top 1.15 eV over the start. That is only an upper bound, and has no rate, since the band lies well over its true edge at this k-point.", "hops": [{"hop": "H moves among the metals", "saddles_on_the_way": 1, "H_moves_Å": [2.46], "film's_change": {"furthest_move": "Zn by 0.84 Å", "move_over_0.5_Å": "1 Zn and 1 O", "bonds_broken": "1 In–O and 1 Zn–O", "bonds_made": "1 In–O"}, "saddle": {"its_unstable_mode_moves_most": "H", "hydrogen": [{"nearest_O_Å": 2.561, "its_metals": "In at 1.82 Å (4 O)", "Bader_charge_e": -0.43}], "atoms_within_3.5_Å_of_the_moving_H_xyz": "H 0.00 0.00 0.00; In 1.10 0.41 -1.39; Zn 0.64 -2.21 1.02; O 1.22 -0.76 2.12; In 0.12 0.94 2.65; O -0.60 1.08 -2.55; O -2.55 -0.87 -1.06; O 1.09 2.51 -0.99; O 2.93 -0.21 -0.33; O -1.26 -2.52 1.15; In -1.00 2.69 -1.04; O -1.88 0.31 2.53; Zn -1.67 -2.58 -0.79; Zn 2.95 0.16 1.57; O 1.67 -0.97 -2.87", "imaginary_wavenumber_cm⁻¹": 186}, "end": {"hydrogen_is": "H on metal", "hydrogen": [{"nearest_O_Å": 2.663, "its_metals": "Zn at 1.64 Å (3 O), In at 1.97 Å (5 O)", "Bader_charge_e": -0.45}]}, "end_over_the_start_eV": {"r²SCAN": 0.41, "HSE06": 0.43, "DD-PBE0": 0.43, "HISS": 0.52, "HSE06, relaxed": 0.42}, "barrier_eV": {"r²SCAN": 0.72, "HSE06": 0.68, "DD-PBE0": 0.68, "HISS": 0.7, "HSE06, relaxed": 0.69}, "barrier's_range_across_methods": {"eV": 0.04, "percent_of_their_mean": 6}, "zero-point_change_eV": -0.01, "rates": {"100 °C": {"prefactor_THz": 9.1, "log10_of_the_rate_per_second": {"r²SCAN": 3.2, "HSE06": 3.7, "DD-PBE0": 3.7, "HISS": 3.4, "HSE06, relaxed": 3.7}, "range_in_decades": 0.6, "H's_rate_over_D's": 1.3}, "250 °C": {"prefactor_THz": 9.1, "log10_of_the_rate_per_second": {"r²SCAN": 6.0, "HSE06": 6.4, "DD-PBE0": 6.4, "HISS": 6.2, "HSE06, relaxed": 6.4}, "range_in_decades": 0.4, "H's_rate_over_D's": 1.2}, "400 °C": {"prefactor_THz": 9.2, "log10_of_the_rate_per_second": {"r²SCAN": 7.5, "HSE06": 7.8, "DD-PBE0": 7.9, "HISS": 7.7, "HSE06, relaxed": 7.8}, "range_in_decades": 0.3, "H's_rate_over_D's": 1.2}}}, {"hop": "from H on metal to a hydroxyl", "saddles_on_the_way": 1, "H_moves_Å": [2.62], "film's_change": {"furthest_move": "Zn by 1.05 Å", "move_over_0.5_Å": "2 Zn, 3 In and 2 O", "bonds_broken": "3 In–O and 3 Zn–O", "bonds_made": "1 In–O and 4 Zn–O"}, "saddle": {"its_unstable_mode_moves_most": "H", "hydrogen": [{"nearest_O_Å": 1.539, "its_metals": "In at 1.81 Å (4 O), Zn at 1.95 Å (4 O)", "Bader_charge_e": -0.08}], "atoms_within_3.5_Å_of_the_moving_H_xyz": "H 0.00 0.00 0.00; O -1.47 0.24 -0.40; In 1.36 1.05 -0.57; Zn -1.05 -0.26 1.62; O -0.41 -2.46 -0.86; In -1.71 2.34 0.03; O 0.57 2.82 0.57; O 1.69 -0.62 -2.35; O -1.53 1.54 2.11; In -2.42 -1.76 -0.55; O 0.19 -1.33 2.80; O 0.74 1.99 -2.39; O -2.12 -1.87 1.53; In 0.05 -1.91 -2.80; Zn -1.10 1.31 -2.93; Zn 0.17 2.37 2.56", "imaginary_wavenumber_cm⁻¹": 1147}, "end": {"hydrogen_is": "a hydroxyl", "hydrogen": [{"nearest_O_Å": 0.972, "next_O_Å": 2.32, "between_those_O_Å": 2.89, "nearest_O's_metals": "In at 2.21 Å (6 O), In at 2.33 Å (6 O), Zn at 2.34 Å (5 O)", "Bader_charge_e": 0.53}], "trapped_electrons": {"of_the_highest_filled_level": "In with 4 O has 17% (and gains 0.58 e), In with 4 O has 16% (and gains 0.59 e)", "closest_of_those_metals": "In–In at 2.97 Å, against 3.93 in the perfect film"}}, "end_over_the_start_eV": {"r²SCAN": 0.06, "HSE06": 0.04, "DD-PBE0": 0.04, "HISS": 0.25, "HSE06, relaxed": 0.03}, "barrier_eV": {"r²SCAN": 1.67, "HSE06": 1.72, "DD-PBE0": 1.74, "HISS": 1.91, "HSE06, relaxed": 1.73}, "barrier's_range_across_methods": {"eV": 0.24, "percent_of_their_mean": 14}, "zero-point_change_eV": -0.05, "rates": {"100 °C": {"prefactor_THz": 260.0, "log10_of_the_rate_per_second": {"r²SCAN": -8.1, "HSE06": -8.9, "DD-PBE0": -9.0, "HISS": -11.4, "HSE06, relaxed": -9.0}, "range_in_decades": 3.2, "H's_rate_over_D's": 2.5}, "250 °C": {"prefactor_THz": 130.0, "log10_of_the_rate_per_second": {"r²SCAN": -1.9, "HSE06": -2.5, "DD-PBE0": -2.6, "HISS": -4.3, "HSE06, relaxed": -2.6}, "range_in_decades": 2.3, "H's_rate_over_D's": 1.8}, "400 °C": {"prefactor_THz": 110.0, "log10_of_the_rate_per_second": {"r²SCAN": 1.5, "HSE06": 1.1, "DD-PBE0": 1.0, "HISS": -0.3, "HSE06, relaxed": 1.0}, "range_in_decades": 1.8, "H's_rate_over_D's": 1.6}}}, {"hop": "from H on metal to a hydroxyl", "saddles_on_the_way": 3, "H_moves_Å": [2.63], "film's_change": {"furthest_move": "O by 1.38 Å", "move_over_0.5_Å": "5 O and 2 In", "bonds_broken": "6 In–O", "bonds_made": "3 In–O"}, "saddle": {"its_unstable_mode_moves_most": "H", "hydrogen": [{"nearest_O_Å": 1.449, "next_O_Å": 2.81, "between_those_O_Å": 3.21, "nearest_O's_metals": "Zn at 2.05 Å (4 O), In at 2.06 Å (5 O), Zn at 2.16 Å (4 O)", "its_metals": "In at 2.10 Å (5 O)", "Bader_charge_e": -0.05}], "atoms_within_3.5_Å_of_the_moving_H_xyz": "H 0.00 0.00 0.00; O 1.08 -0.95 -0.18; In -1.30 1.34 -0.96; In -0.36 -0.11 2.50; In 1.23 -0.61 -2.21; Zn 0.12 -2.76 0.53; O -0.75 -0.18 -2.70; Zn 2.37 -0.85 1.41; O 0.70 -1.87 2.12; O 0.36 2.90 -1.41; O 1.80 0.58 2.76", "imaginary_wavenumber_cm⁻¹": 1311}, "end": {"hydrogen_is": "a hydroxyl", "hydrogen": [{"nearest_O_Å": 0.979, "next_O_Å": 1.83, "between_those_O_Å": 2.58, "nearest_O's_metals": "Zn at 2.06 Å (4 O), In at 2.16 Å (4 O), In at 2.35 Å (6 O)", "Bader_charge_e": 0.58}], "trapped_electrons": {"of_the_highest_filled_level": "In with 5 O has 13% (and gains 0.43 e), In with 5 O has 6% (and gains 0.22 e)", "closest_of_those_metals": "In–In at 4.02 Å, against 3.93 in the perfect film"}}, "end_over_the_start_eV": {"r²SCAN": 0.61, "HSE06": 0.62, "DD-PBE0": 0.67, "HISS": 0.93, "HSE06, relaxed": 0.56}, "barrier_eV": {"r²SCAN": 1.68, "HSE06": 1.71, "DD-PBE0": 1.72, "HISS": 2.05, "HSE06, relaxed": 1.71}, "barrier's_range_across_methods": {"eV": 0.37, "percent_of_their_mean": 21}, "zero-point_change_eV": -0.11, "rates": {"100 °C": {"prefactor_THz": 4400.0, "log10_of_the_rate_per_second": {"r²SCAN": -7.1, "HSE06": -7.5, "DD-PBE0": -7.6, "HISS": -12.0, "HSE06, relaxed": -7.4}, "range_in_decades": 5.0, "H's_rate_over_D's": 4.1}, "250 °C": {"prefactor_THz": 1200.0, "log10_of_the_rate_per_second": {"r²SCAN": -1.1, "HSE06": -1.4, "DD-PBE0": -1.5, "HISS": -4.7, "HSE06, relaxed": -1.4}, "range_in_decades": 3.5, "H's_rate_over_D's": 2.2}, "400 °C": {"prefactor_THz": 760.0, "log10_of_the_rate_per_second": {"r²SCAN": 2.3, "HSE06": 2.1, "DD-PBE0": 2.0, "HISS": -0.5, "HSE06, relaxed": 2.1}, "range_in_decades": 2.7, "H's_rate_over_D's": 1.8}}, "notes": ["At the end, in r²SCAN and HSE06, the highest filled level lies over the conduction edge or within 0.3 eV of it, so in a larger cell the band may take its electrons."]}]}], "note_on_the_runs": "A run of rough relaxations has up to four, with the time of all and the steps of the longest.", "run_times": ["rough r²SCAN relaxations of a search, in our DFT code, 27 runs (162 atoms): 277 to 768 s each on 8 vCPUs (AMD EPYC, Intel Xeon).", "rough r²SCAN bands, with their saddles and descents, in our DFT code, 20 runs (162 atoms): 158 to 1,370 s each on 8 vCPUs (AMD EPYC, Intel Xeon).", "r²SCAN saddle search and single point, in our DFT code, 4 runs (162 atoms): 288 to 431 s each on 8 vCPUs (AMD EPYC).", "single points in HSE06, DD-PBE0, HISS, with the search for lower states, in our DFT code (162 atoms): 44 s on one H100.", "HSE06 saddle search and single point, in our DFT code, 3 runs (162 atoms): 27 s each on one H200.", "r²SCAN relaxation and single point, in our DFT code, 3 runs (162 atoms): 228 to 381 s each on 8 vCPUs (AMD EPYC).", "single points in HSE06, DD-PBE0, HISS, with the search for lower states, in our DFT code, 5 runs (162 atoms): 37 to 95 s each on one H200.", "HSE06 relaxation and single point, in our DFT code, 3 runs (162 atoms): 20 to 21 s each on one H200.", "the whole cell's rough r²SCAN force constants, by finite differences, in our DFT code, 4 runs (162 atoms): 151 to 175 s each on one H200."]}